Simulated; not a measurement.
{"material": "amorphous Al₅₂Si₄₈ oxynitride with 13% N", "family": "silicate, aluminate and oxynitride glasses", "design": {"Al": 52, "Mg": 0, "Sr": 0, "La": 0, "Y": 0, "Sc": 0, "Ta": 0, "Ti": 0, "nitrogen": 13}, "nominal_atomic_percent": {"Al": 19.74, "Si": 18.23, "O": 53.97, "N": 8.06}, "method": "One small cell of this glass, which a learned potential quenched from the melt. r²SCAN in the DFT code relaxed the atoms without spin, in a cell whose volume the potential had set, and HSE06 was run on the result. A gap lies between a cell's highest filled and lowest empty levels at Γ, so tail and defect states count. The formation energy is from the elements' crystals and O₂ and N₂ molecules, with no correction. The quench is many orders of magnitude faster than any real melt's, and the glass has no hydrogen or pores, so a deposited film may be denser or lighter. This composition may crystallise, unmix or lose nitrogen when it is really melted.", "check_against_measurements": "None of these values has been checked against measurements.", "atoms_in_the_cell": {"Al": 16, "N": 6, "O": 43, "Si": 14}, "shows_crystalline_order": false, "formation_energy_ev_per_atom": -2.736, "r2scan_gap_ev": 3.625, "hse06_gap_ev": 4.603, "relaxation": {"converged": true, "steps": 12, "energy_change_ev": -0.094, "largest_force_left_ev_per_angstrom": 0.008}, "structure_from_the_learned_potential": {"cubic_cell_side_angstrom": 9.981, "positions_angstrom": {"Al": [[0.663, 2.581, 5.16], [5.121, 7.151, 2.759], [0.365, 4.751, 1.14], [6.405, 0.079, 8.816], [8.262, 6.179, 0.501], [0.508, 1.914, 9.719], [9.214, 8.961, 9.71], [2.167, 5.638, 3.864], [3.695, 3.463, 5.918], [5.23, 4.93, 0.839], [7.078, 1.496, 3.4], [0.008, 0.484, 2.399], [0.592, 6.196, 8.257], [7.765, 1.367, 6.571], [7.471, 4.77, 2.985], [7.662, 8.756, 2.018]], "N": [[8.275, 7.918, 3.646], [4.121, 2.635, 7.556], [5.671, 6.989, 4.545], [5.707, 3.961, 9.338], [5.12, 0.99, 9.9], [0.935, 8.989, 2.981]], "O": [[0.202, 4.914, 7.143], [3.389, 9.56, 1.803], [1.828, 1.555, 8.718], [6.321, 5.899, 1.994], [3.622, 8.366, 8.985], [0.713, 2.971, 1.191], [3.257, 7.197, 3.064], [7.133, 1.104, 5.045], [8.199, 0.432, 2.489], [3.174, 0.054, 7.003], [0.796, 6.61, 4.194], [5.311, 1.238, 2.633], [0.065, 8.688, 5.585], [2.267, 6.177, 8.634], [9.229, 2.564, 6.251], [2.851, 2.197, 2.627], [4.209, 6.333, 0.589], [7.088, 6.139, 9.211], [7.171, 3.116, 2.944], [3.802, 7.592, 6.422], [8.757, 5.044, 1.806], [1.922, 7.616, 0.83], [1.438, 3.903, 4.263], [8.799, 7.765, 0.995], [4.532, 2.84, 4.554], [7.863, 7.419, 6.313], [0.446, 1.903, 3.472], [9.843, 5.653, 9.737], [7.565, 9.476, 9.915], [0.099, 0.372, 0.533], [8.481, 9.918, 7.337], [7.626, 4.254, 7.394], [7.803, 5.394, 4.554], [9.395, 2.904, 8.828], [3.5, 5.248, 5.26], [1.786, 4.821, 2.196], [9.747, 7.902, 8.201], [5.44, 5.572, 7.016], [5.792, 8.747, 1.939], [2.119, 2.35, 6.136], [6.673, 1.692, 7.982], [5.66, 9.101, 7.582], [4.607, 3.897, 2.059]], "Si": [[7.403, 6.949, 4.772], [4.098, 8.78, 7.483], [4.857, 0.157, 1.395], [4.676, 6.382, 5.797], [9.978, 7.999, 4.055], [2.808, 1.562, 7.471], [9.144, 3.743, 7.487], [1.524, 3.118, 2.724], [2.33, 8.371, 2.227], [3.031, 7.057, 9.726], [4.39, 2.638, 2.986], [8.992, 8.484, 6.781], [6.449, 5.028, 8.212], [5.306, 2.396, 8.779]]}}, "structure_relaxed_by_dft": {"cubic_cell_side_angstrom": 9.981, "positions_angstrom": {"Al": [[0.651, 2.585, 5.157], [5.144, 7.143, 2.811], [0.372, 4.803, 1.153], [6.37, 0.074, 8.695], [8.244, 6.214, 0.527], [0.464, 1.94, 9.724], [9.194, 8.986, 9.728], [2.206, 5.603, 3.874], [3.678, 3.42, 5.923], [5.241, 4.915, 0.865], [7.094, 1.531, 3.331], [0.016, 0.458, 2.399], [0.589, 6.233, 8.267], [7.73, 1.402, 6.495], [7.51, 4.774, 3.012], [7.692, 8.683, 2.216]], "N": [[8.322, 7.863, 3.746], [4.097, 2.601, 7.558], [5.69, 6.981, 4.597], [5.709, 3.946, 9.353], [5.128, 0.955, 9.854], [0.948, 8.957, 2.99]], "O": [[0.179, 4.968, 7.142], [3.437, 9.522, 1.785], [1.809, 1.581, 8.756], [6.331, 5.902, 2.032], [3.665, 8.333, 8.975], [0.662, 3.005, 1.199], [3.287, 7.18, 3.07], [7.106, 1.15, 4.969], [8.209, 0.382, 2.499], [3.071, 0.031, 7.044], [0.828, 6.551, 4.19], [5.314, 1.261, 2.59], [0.158, 8.604, 5.62], [2.259, 6.16, 8.651], [9.196, 2.626, 6.223], [2.829, 2.189, 2.559], [4.212, 6.301, 0.581], [7.06, 6.162, 9.243], [7.266, 3.12, 2.825], [3.722, 7.57, 6.418], [8.801, 5.154, 1.868], [1.949, 7.604, 0.836], [1.475, 3.87, 4.255], [8.73, 7.827, 1.027], [4.488, 2.795, 4.545], [7.908, 7.393, 6.367], [0.444, 1.888, 3.462], [9.818, 5.687, 9.742], [7.601, 9.548, 9.703], [0.117, 0.382, 0.558], [8.509, 9.966, 7.177], [7.602, 4.3, 7.398], [7.792, 5.346, 4.61], [9.366, 2.927, 8.807], [3.517, 5.228, 5.268], [1.811, 4.802, 2.197], [9.755, 7.955, 8.225], [5.417, 5.618, 7.07], [5.847, 8.75, 1.96], [2.087, 2.327, 6.15], [6.635, 1.707, 7.906], [5.594, 9.138, 7.462], [4.612, 3.911, 2.111]], "Si": [[7.42, 6.9, 4.854], [4.041, 8.778, 7.454], [4.894, 0.148, 1.366], [4.66, 6.39, 5.828], [0.053, 7.949, 4.093], [2.766, 1.552, 7.496], [9.124, 3.788, 7.472], [1.511, 3.116, 2.705], [2.36, 8.355, 2.234], [3.055, 7.042, 9.722], [4.353, 2.616, 2.975], [9.02, 8.503, 6.778], [6.435, 5.046, 8.243], [5.308, 2.391, 8.77]]}}, "run_times": ["a learned potential's quench at 7 K/ps in LAMMPS, 4 melts to a run, 4 runs (398 to 400 atoms): 4,505 to 5,239 s each on 4 vCPUs (AMD EPYC).", "a learned potential's quench of 6 small cells in LAMMPS (79 atoms): 320 s on 4 vCPUs (AMD EPYC).", "r²SCAN relaxation, 6 runs (79 atoms): 16 to 63 s each on 16 vCPUs (AMD EPYC, Intel Xeon).", "r²SCAN single point, 6 runs (79 atoms): 7 to 12 s each on 16 vCPUs (AMD EPYC).", "HSE06 single point, 6 runs (79 atoms): 12 to 28 s each on 16 vCPUs (AMD EPYC, Intel Xeon)."]}